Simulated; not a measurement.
{"series": "Ordered monolayers: Si–H* + R–C≡CH → Si–CH=CHR*; Si(111), with one H on each top Si atom; 3.13 molecules per nm²", "what_changes": "the tail", "about": "These values are gathered from the members' own records, and the series may have further members that aren't given here. A pair of members is compared in the methods that have both. The methods disagree on it if two put it in opposite orders, each by more than any stated margin, and it's otherwise too close to tell if one is within that margin. Signs are counted likewise. A percentage is null where the mean size is within the margin. Agreement between methods doesn't show that they're right.", "quantities": [{"quantity": "the energy of the equation, per molecule, in eV", "methods_and_checks": ["Plane-wave PAW DFT in VASP 6.6.1, at 0 K with no vibrations. rev-vdW-DF2 relaxed the structures, and r²SCAN+rVV10, optB88-vdW and BEEF-vdW are single points on those. These calculations missed our marks against measured monolayers, as their changes of work function are off by 69 to 87%, mostly too negative, and their energies are unchecked. A second, harder search of 55 random layers found a packing over 0.1 eV lower for 3 of them, by up to 0.3 eV (16%). It moved their changes of work function, which depend strongly on the packing, by about 0.14 eV (12%) on average, and by up to 1.6 eV."], "members": [{"member": "R = butyl", "rev-vdW-DF2": -2.27, "r²SCAN+rVV10": -2.34, "optB88-vdW": -2.39, "BEEF-vdW": -2.07}, {"member": "R = phenyl", "rev-vdW-DF2": -2.36, "r²SCAN+rVV10": -2.47, "optB88-vdW": -2.45, "BEEF-vdW": -2.17}, {"member": "R = octyl", "rev-vdW-DF2": -2.53, "r²SCAN+rVV10": -2.57, "optB88-vdW": -2.76, "BEEF-vdW": -2.36}, {"member": "R = 1H,1H,2H,2H-perfluorodecyl", "rev-vdW-DF2": -2.73, "r²SCAN+rVV10": -2.96, "optB88-vdW": -3.23, "BEEF-vdW": -2.82}, {"member": "R = dodecyl", "rev-vdW-DF2": -2.88, "r²SCAN+rVV10": -2.95, "optB88-vdW": -3.26, "BEEF-vdW": -2.61}, {"member": "R = octadecyl", "rev-vdW-DF2": -3.42, "r²SCAN+rVV10": -3.5, "optB88-vdW": -4.02, "BEEF-vdW": -2.99}], "agreement": {"margin": 0.1, "all methods": {"on_each_member's_sign": {"agree": 6, "disagree": 0}, "on_each_pair's_order": {"agree": 12, "disagree": 1, "too_close_to_tell": 2}}, "r²SCAN+rVV10 against rev-vdW-DF2": {"on_each_member's_sign": {"agree": 6, "disagree": 0}, "on_each_pair's_order": {"agree": 12, "disagree": 0, "too_close_to_tell": 3}, "mean_difference": -0.1, "mean_absolute_difference_as_percent_of_the_mean_size": 3.7, "mean_absolute_difference_in_changes_between_members_as_percent_of_their_mean_size": 14.4}, "optB88-vdW against rev-vdW-DF2": {"on_each_member's_sign": {"agree": 6, "disagree": 0}, "on_each_pair's_order": {"agree": 13, "disagree": 0, "too_close_to_tell": 2}, "mean_difference": -0.32, "mean_absolute_difference_as_percent_of_the_mean_size": 11.9, "mean_absolute_difference_in_changes_between_members_as_percent_of_their_mean_size": 51.1}, "BEEF-vdW against rev-vdW-DF2": {"on_each_member's_sign": {"agree": 6, "disagree": 0}, "on_each_pair's_order": {"agree": 13, "disagree": 1, "too_close_to_tell": 1}, "mean_difference": 0.195, "mean_absolute_difference_as_percent_of_the_mean_size": 8.3, "mean_absolute_difference_in_changes_between_members_as_percent_of_their_mean_size": 38.7}}}, {"quantity": "the change of work function, in eV", "methods_and_checks": ["Plane-wave PAW DFT in VASP 6.6.1, at 0 K with no vibrations. rev-vdW-DF2 relaxed the structures, and r²SCAN+rVV10, optB88-vdW and BEEF-vdW are single points on those. These calculations missed our marks against measured monolayers, as their changes of work function are off by 69 to 87%, mostly too negative, and their energies are unchecked. A second, harder search of 55 random layers found a packing over 0.1 eV lower for 3 of them, by up to 0.3 eV (16%). It moved their changes of work function, which depend strongly on the packing, by about 0.14 eV (12%) on average, and by up to 1.6 eV."], "members": [{"member": "R = butyl", "rev-vdW-DF2": -0.82, "r²SCAN+rVV10": -0.84, "optB88-vdW": -0.82, "BEEF-vdW": -0.82}, {"member": "R = phenyl", "rev-vdW-DF2": -0.81, "r²SCAN+rVV10": -0.83, "optB88-vdW": -0.81, "BEEF-vdW": -0.8}, {"member": "R = octyl", "rev-vdW-DF2": -0.91, "r²SCAN+rVV10": -0.93, "optB88-vdW": -0.91, "BEEF-vdW": -0.91}, {"member": "R = 1H,1H,2H,2H-perfluorodecyl", "rev-vdW-DF2": 0.94, "r²SCAN+rVV10": 0.94, "optB88-vdW": 0.96, "BEEF-vdW": 0.97}, {"member": "R = dodecyl", "rev-vdW-DF2": -0.86, "r²SCAN+rVV10": -0.88, "optB88-vdW": -0.85, "BEEF-vdW": -0.85}, {"member": "R = octadecyl", "rev-vdW-DF2": -0.87, "r²SCAN+rVV10": -0.88, "optB88-vdW": -0.86, "BEEF-vdW": -0.86}], "agreement": {"margin": 0.3, "all methods": {"on_each_member's_sign": {"agree": 6, "disagree": 0}, "on_each_pair's_order": {"agree": 5, "disagree": 0, "too_close_to_tell": 10}}, "r²SCAN+rVV10 against rev-vdW-DF2": {"on_each_member's_sign": {"agree": 6, "disagree": 0}, "on_each_pair's_order": {"agree": 5, "disagree": 0, "too_close_to_tell": 10}, "mean_difference": -0.015, "mean_absolute_difference_as_percent_of_the_mean_size": 1.7, "mean_absolute_difference_in_changes_between_members_as_percent_of_their_mean_size": 1.4}, "optB88-vdW against rev-vdW-DF2": {"on_each_member's_sign": {"agree": 6, "disagree": 0}, "on_each_pair's_order": {"agree": 5, "disagree": 0, "too_close_to_tell": 10}, "mean_difference": 0.00667, "mean_absolute_difference_as_percent_of_the_mean_size": 0.8, "mean_absolute_difference_in_changes_between_members_as_percent_of_their_mean_size": 1.5}, "BEEF-vdW against rev-vdW-DF2": {"on_each_member's_sign": {"agree": 6, "disagree": 0}, "on_each_pair's_order": {"agree": 5, "disagree": 0, "too_close_to_tell": 10}, "mean_difference": 0.01, "mean_absolute_difference_as_percent_of_the_mean_size": 1.2, "mean_absolute_difference_in_changes_between_members_as_percent_of_their_mean_size": 1.9}}}]}